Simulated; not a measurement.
{"series": "Cu clusters on Pt(111)", "what_changes": "the number of atoms", "about": "These values are gathered from the members' own records, and the series may have further members that aren't given here. A pair of members is compared in the methods that have both. The methods disagree on it if two put it in opposite orders, each by more than any stated margin, and it's otherwise too close to tell if one is within that margin. Signs are counted likewise. A percentage is null where the mean size is within the margin. Agreement between methods doesn't show that they're right.", "quantities": [{"quantity": "binding of the last atom, against a lone adatom, in eV", "methods_and_checks": ["Slab DFT in our DFT code, on the lowest flat and heaped clusters that a search with learned potentials and DFT found. Each semilocal method relaxed those, and any hybrid's or VASP's values are single points. A positive binding is a gain. One that breaks or much stretches a bond of the slab counts as reacted, and is used only where no other was found, or where most clusters react. A cluster is heaped if an atom sits on top of others, or stands over 1.2 Å above one and clearly further from the slab, so an upright one counts. Any other is called flat, and can be tilted, puckered or even three-dimensional. Either may be a saddle. This method missed our own marks against measurements. In r²SCAN+rVV10, dimers' binding on metals had a median error of 47% (0.09 eV; always guessing the measured median gives 34%), too strong in 6 of 14, with the right sign in 10 of 11 changes over 0.1 eV. Lone atoms' binding, nearly all on metals, had a median error of 26% (0.53 eV; always guessing the measured median gives 15%), too strong in 21 of 26, with the right sign in 48 of 62 changes over 0.1 eV. Whether the flat cluster of six is the lower gave the observed wetting in 50 of 59 pairs, and wrongly said 'wets' in 9 and 'does not wet' in 0, while guessing that metals alone are wetted gets 50. No nitride, silica or passivated face was among these. The search can miss a form's lowest cluster, and the slab, its mesh or a sheet's cell can be too small. A search of twice the effort from another seed, on 25 random pairs whose surface mostly stays intact, ended over 0.1 eV lower for 8 of 129 structures and as much higher for 1 (by at most 1.2 eV, or 11% of that one's binding against free atoms). It found 6 forms that the first hadn't, and missed 3. With a denser mesh (and a metal one layer thicker) or a wider sheet, the binding per atom of 12 clusters of four against free atoms moved by at most 0.09 eV (2%). Heaped less flat moved by at most 0.11 eV (10% of its mean size), but for one case whose new search missed the lowest heap, by 2.0 eV."], "members": [{"member": "2 atoms", "note": "Its own record lists doubts.", "r²SCAN+rVV10": 0.09, "RPBE": 0.05, "PBEsol": 0.12}, {"member": "3 atoms", "note": "Its own record lists doubts.", "r²SCAN+rVV10": 0.38, "RPBE": 0.26, "PBEsol": 0.42}, {"member": "4 atoms", "note": "Its own record lists doubts.", "r²SCAN+rVV10": 0.3, "RPBE": 0.18, "PBEsol": 0.34}, {"member": "5 atoms", "note": "Its own record lists doubts.", "r²SCAN+rVV10": 0.39, "RPBE": 0.27, "PBEsol": 0.42}, {"member": "6 atoms", "note": "Its own record lists doubts.", "r²SCAN+rVV10": 0.37, "RPBE": 0.26, "PBEsol": 0.41}], "agreement": {"margin": 0.05, "all methods": {"on_each_member's_sign": {"agree": 4, "disagree": 0, "too_close_to_tell": 1}, "on_each_pair's_order": {"agree": 7, "disagree": 0, "too_close_to_tell": 3}}, "RPBE against r²SCAN+rVV10": {"on_each_member's_sign": {"agree": 4, "disagree": 0, "too_close_to_tell": 1}, "on_each_pair's_order": {"agree": 7, "disagree": 0, "too_close_to_tell": 3}, "mean_difference": -0.102, "mean_absolute_difference_as_percent_of_the_mean_size": 33.3, "mean_absolute_difference_in_changes_between_members_as_percent_of_their_mean_size": 25.0}, "PBEsol against r²SCAN+rVV10": {"on_each_member's_sign": {"agree": 5, "disagree": 0}, "on_each_pair's_order": {"agree": 7, "disagree": 0, "too_close_to_tell": 3}, "mean_difference": 0.036, "mean_absolute_difference_as_percent_of_the_mean_size": 11.8, "mean_absolute_difference_in_changes_between_members_as_percent_of_their_mean_size": 4.4}}}, {"quantity": "energy per atom over the bulk metal, in eV", "methods_and_checks": ["Slab DFT in our DFT code, on the lowest flat and heaped clusters that a search with learned potentials and DFT found. Each semilocal method relaxed those, and any hybrid's or VASP's values are single points. A positive binding is a gain. One that breaks or much stretches a bond of the slab counts as reacted, and is used only where no other was found, or where most clusters react. A cluster is heaped if an atom sits on top of others, or stands over 1.2 Å above one and clearly further from the slab, so an upright one counts. Any other is called flat, and can be tilted, puckered or even three-dimensional. Either may be a saddle. This method missed our own marks against measurements. In r²SCAN+rVV10, dimers' binding on metals had a median error of 47% (0.09 eV; always guessing the measured median gives 34%), too strong in 6 of 14, with the right sign in 10 of 11 changes over 0.1 eV. Lone atoms' binding, nearly all on metals, had a median error of 26% (0.53 eV; always guessing the measured median gives 15%), too strong in 21 of 26, with the right sign in 48 of 62 changes over 0.1 eV. Whether the flat cluster of six is the lower gave the observed wetting in 50 of 59 pairs, and wrongly said 'wets' in 9 and 'does not wet' in 0, while guessing that metals alone are wetted gets 50. No nitride, silica or passivated face was among these. The search can miss a form's lowest cluster, and the slab, its mesh or a sheet's cell can be too small. A search of twice the effort from another seed, on 25 random pairs whose surface mostly stays intact, ended over 0.1 eV lower for 8 of 129 structures and as much higher for 1 (by at most 1.2 eV, or 11% of that one's binding against free atoms). It found 6 forms that the first hadn't, and missed 3. With a denser mesh (and a metal one layer thicker) or a wider sheet, the binding per atom of 12 clusters of four against free atoms moved by at most 0.09 eV (2%). Heaped less flat moved by at most 0.11 eV (10% of its mean size), but for one case whose new search missed the lowest heap, by 2.0 eV."], "members": [{"member": "2 atoms", "note": "Its own record lists doubts.", "r²SCAN+rVV10": 0.36, "RPBE": 0.23, "PBEsol": 0.42}, {"member": "3 atoms", "note": "Its own record lists doubts.", "r²SCAN+rVV10": 0.25, "RPBE": 0.15, "PBEsol": 0.29}, {"member": "4 atoms", "note": "Its own record lists doubts.", "r²SCAN+rVV10": 0.22, "RPBE": 0.13, "PBEsol": 0.26}, {"member": "5 atoms", "note": "Its own record lists doubts.", "r²SCAN+rVV10": 0.18, "RPBE": 0.1, "PBEsol": 0.22}, {"member": "6 atoms", "note": "Its own record lists doubts.", "r²SCAN+rVV10": 0.15, "RPBE": 0.08, "PBEsol": 0.19}], "agreement": {"margin": 0.04, "all methods": {"on_each_member's_sign": {"agree": 5, "disagree": 0}, "on_each_pair's_order": {"agree": 7, "disagree": 0, "too_close_to_tell": 3}}, "RPBE against r²SCAN+rVV10": {"on_each_member's_sign": {"agree": 5, "disagree": 0}, "on_each_pair's_order": {"agree": 7, "disagree": 0, "too_close_to_tell": 3}, "mean_difference": -0.094, "mean_absolute_difference_as_percent_of_the_mean_size": 40.5, "mean_absolute_difference_in_changes_between_members_as_percent_of_their_mean_size": 28.6}, "PBEsol against r²SCAN+rVV10": {"on_each_member's_sign": {"agree": 5, "disagree": 0}, "on_each_pair's_order": {"agree": 7, "disagree": 0, "too_close_to_tell": 3}, "mean_difference": 0.044, "mean_absolute_difference_as_percent_of_the_mean_size": 19.0, "mean_absolute_difference_in_changes_between_members_as_percent_of_their_mean_size": 8.2}}}, {"quantity": "heaped less flat, for the whole cluster (positive if flat is lower), in eV", "methods_and_checks": ["Slab DFT in our DFT code, on the lowest flat and heaped clusters that a search with learned potentials and DFT found. Each semilocal method relaxed those, and any hybrid's or VASP's values are single points. A positive binding is a gain. One that breaks or much stretches a bond of the slab counts as reacted, and is used only where no other was found, or where most clusters react. A cluster is heaped if an atom sits on top of others, or stands over 1.2 Å above one and clearly further from the slab, so an upright one counts. Any other is called flat, and can be tilted, puckered or even three-dimensional. Either may be a saddle. This method missed our own marks against measurements. In r²SCAN+rVV10, dimers' binding on metals had a median error of 47% (0.09 eV; always guessing the measured median gives 34%), too strong in 6 of 14, with the right sign in 10 of 11 changes over 0.1 eV. Lone atoms' binding, nearly all on metals, had a median error of 26% (0.53 eV; always guessing the measured median gives 15%), too strong in 21 of 26, with the right sign in 48 of 62 changes over 0.1 eV. Whether the flat cluster of six is the lower gave the observed wetting in 50 of 59 pairs, and wrongly said 'wets' in 9 and 'does not wet' in 0, while guessing that metals alone are wetted gets 50. No nitride, silica or passivated face was among these. The search can miss a form's lowest cluster, and the slab, its mesh or a sheet's cell can be too small. A search of twice the effort from another seed, on 25 random pairs whose surface mostly stays intact, ended over 0.1 eV lower for 8 of 129 structures and as much higher for 1 (by at most 1.2 eV, or 11% of that one's binding against free atoms). It found 6 forms that the first hadn't, and missed 3. With a denser mesh (and a metal one layer thicker) or a wider sheet, the binding per atom of 12 clusters of four against free atoms moved by at most 0.09 eV (2%). Heaped less flat moved by at most 0.11 eV (10% of its mean size), but for one case whose new search missed the lowest heap, by 2.0 eV."], "members": [{"member": "3 atoms", "note": "Its own record lists doubts.", "r²SCAN+rVV10": 1.54, "RPBE": 1.06, "PBEsol": 1.45}, {"member": "4 atoms", "note": "Its own record lists doubts.", "r²SCAN+rVV10": 0.89, "RPBE": 0.55, "PBEsol": 0.83}, {"member": "5 atoms", "note": "Its own record lists doubts.", "r²SCAN+rVV10": 0.91, "RPBE": 0.61, "PBEsol": 0.85}, {"member": "6 atoms", "note": "Its own record lists doubts.", "r²SCAN+rVV10": 0.88, "RPBE": 0.6, "PBEsol": 0.82}], "agreement": {"margin": 0.05, "all methods": {"on_each_member's_sign": {"agree": 4, "disagree": 0}, "on_each_pair's_order": {"agree": 3, "disagree": 0, "too_close_to_tell": 3}}, "RPBE against r²SCAN+rVV10": {"on_each_member's_sign": {"agree": 4, "disagree": 0}, "on_each_pair's_order": {"agree": 3, "disagree": 0, "too_close_to_tell": 3}, "mean_difference": -0.35, "mean_absolute_difference_as_percent_of_the_mean_size": 33.2, "mean_absolute_difference_in_changes_between_members_as_percent_of_their_mean_size": 32.0}, "PBEsol against r²SCAN+rVV10": {"on_each_member's_sign": {"agree": 4, "disagree": 0}, "on_each_pair's_order": {"agree": 3, "disagree": 0, "too_close_to_tell": 3}, "mean_difference": -0.0675, "mean_absolute_difference_as_percent_of_the_mean_size": 6.4, "mean_absolute_difference_in_changes_between_members_as_percent_of_their_mean_size": 4.5}}}]}